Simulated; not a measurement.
{"property": "nucleation of a metal on a surface: a small cluster, flat against heaped", "metal": "In", "atoms": 3, "substrate": "graphene", "series": ["In clusters on graphene, by the number of atoms", "Clusters of 3 atoms on graphene, by the metal", "Clusters of 3 In atoms, by the substrate"], "slab": "It's one free-standing layer. Its cell has 50 atoms.", "method": "Plane-wave PAW DFT, with a dipole correction, a 4×4 k-mesh and 0.05 eV of Gaussian smearing, from which the energies are extrapolated to none. r²SCAN+rVV10 (cutoff 450 eV) chose the structures. PBEsol (420 eV) and rev-vdW-DF2 (420 eV) relaxed those again wherever they give a value, with no wider search. Each of these has its own lattice constant. In the DFT code each final energy had a search for lower electronic states with collinear spins, which doesn't try every magnetic order. There is no spin–orbit, zero-point or thermal term, and no vibrations were calculated. The free atom is in each method's lowest state, which needn't be the real atom's.", "search": "The learned potentials PET-MAD-S v1.6.0 and PET-OMat-S v1.0.0 (with D3) and a third one relaxed 370 random, grown and altered starts, and any that split or came within 4.3 Å of its periodic image was dropped. r²SCAN+rVV10 at 450 eV on a 2×2 k-mesh shifted off Γ began to relax 15 of their low structures, and went on with 8, of which 4 had the full settings. A potential also chose some of the relaxations' steps, but every structure here ends on DFT's own forces (at most 0.06 eV/Å, or 0.08 in the other relaxed methods).", "definitions": "A cluster is heaped if an atom sits on top of others, or stands over 1.2 Å above one and clearly further from the slab, so an upright one counts. Any other is called flat, and can be tilted, puckered or even three-dimensional. Either may be a saddle. One under which a bond of the slab has parted counts apart, as reacted. Reactions, alloying and defects weren't searched for. But for their difference, the energies are of the lower of flat and heaped, and a positive binding is a gain.", "known_errors": "This method missed our own marks against measurements. In r²SCAN+rVV10, dimers' binding on metals had a median error of 47% (0.09 eV; always guessing the measured median gives 34%), too strong in 6 of 14, with the right sign in 10 of 11 changes over 0.1 eV. Lone atoms' binding, nearly all on metals, had a median error of 26% (0.53 eV; always guessing the measured median gives 15%), too strong in 21 of 26, with the right sign in 48 of 62 changes over 0.1 eV. Whether the flat cluster of six is the lower gave the observed wetting in 50 of 59 pairs, and wrongly said 'wets' in 9 and 'does not wet' in 0, while guessing that metals alone are wetted gets 50. No nitride, silica or passivated face was among these. A search of twice the effort from another seed, on 25 random pairs of this sort, ended over 0.1 eV lower for 8 of 129 structures and as much higher for 1 (by at most 1.2 eV, or 11% of that one's binding against free atoms). It found 6 forms that the first hadn't, and missed 3. With a denser mesh (and a metal one layer thicker) or a wider sheet, the binding per atom of 12 clusters of four against free atoms moved by at most 0.09 eV (2%). Heaped less flat moved by at most 0.11 eV (10% of its mean size), but for one case whose new search missed the lowest heap, by 2.0 eV.", "energies_eV": {"heaped less flat, for the whole cluster (positive if flat is lower)": {"r²SCAN+rVV10": 0.17, "PBEsol": 0.04, "rev-vdW-DF2": 0.16}, "binding per atom, against lone adatoms": {"r²SCAN+rVV10": 0.38, "PBEsol": 0.26, "rev-vdW-DF2": 0.28}, "binding of the last atom, against a lone adatom": {"r²SCAN+rVV10": 0.7, "PBEsol": 0.59, "rev-vdW-DF2": 0.56}, "binding per atom, against free atoms": {"r²SCAN+rVV10": 1.24, "PBEsol": 1.22, "rev-vdW-DF2": 1.18}}, "agreement_on_the_sign": {"heaped less flat, for the whole cluster (positive if flat is lower)": "too close to tell, as a value is within 0.05 eV of zero", "binding per atom, against lone adatoms": "all 3 methods agree"}, "structures_in_r²SCAN+rVV10": {"surface_cell_ang": [[12.27, 0.0], [6.14, 10.63]], "flat": {"shape": "planar", "raised_atoms": 0, "distances_between_neighbours_ang": [3.09, 3.09], "each_atom's_nearest_in_the_slab_ang": ["C 2.97, C 3.24, C 3.32, C 3.32", "C 2.95, C 3.08, C 3.13, C 3.37", "C 2.94, C 3.08, C 3.11, C 3.37"], "heights_over_the_clean_slab's_highest_atom_but_H_ang": [2.99, 2.87, 2.86], "largest_move_of_a_slab_atom_but_H_ang": 0.04, "bader_charge_e": 0.68, "atoms'_Hirshfeld_moments_muB": [0.7, 0.4, 0.4], "moment_of_the_cell_muB": 1.8, "work_function_eV": 3.05, "binding_within_the_cluster_lifted_off_and_frozen_eV": 3.03, "binding_of_that_frozen_cluster_to_the_slab_eV": 0.68, "distance_to_its_periodic_image_ang": 8.4, "atoms_from_its_middle_ang": ["In -1.38 -0.80 0.08", "In -0.30 2.09 -0.04", "In 1.67 -1.30 -0.05"], "nearest_slab_atoms_ang": ["C 1.02 -0.83 -2.88", "C -0.21 1.30 -2.88", "C -1.44 -0.83 -2.88", "C 1.02 -2.26 -2.90", "C -1.44 2.01 -2.90", "C 2.25 -0.12 -2.87", "C 1.02 2.01 -2.87", "C -0.21 -0.12 -2.87", "C -1.44 -2.26 -2.90", "C -2.67 -0.12 -2.90", "C 2.25 -2.96 -2.92", "C -1.44 3.42 -2.92", "C 3.48 -0.83 -2.90", "C 1.02 3.42 -2.90"]}, "heaped": {"shape": "planar", "raised_atoms": 1, "distances_between_neighbours_ang": [2.9, 2.9, 3.15], "each_atom's_nearest_in_the_slab_ang": ["C 2.90, C 3.15, C 3.24", "C 2.92, C 3.14, C 3.16", "C 5.41"], "heights_over_the_clean_slab's_highest_atom_but_H_ang": [2.91, 2.89, 5.32], "largest_move_of_a_slab_atom_but_H_ang": 0.02, "bader_charge_e": 0.44, "atoms'_Hirshfeld_moments_muB": [0.5, 0.5, 0.4], "moment_of_the_cell_muB": 1.5, "work_function_eV": 3.53, "binding_within_the_cluster_lifted_off_and_frozen_eV": 3.12, "binding_of_that_frozen_cluster_to_the_slab_eV": 0.42, "distance_to_its_periodic_image_ang": 9.1, "atoms_from_its_middle_ang": ["In 1.58 -0.16 -0.80", "In -1.57 0.03 -0.82", "In 0.00 0.13 1.62"], "nearest_slab_atoms_ang": ["C 1.30 -0.19 -3.69", "C -1.16 -0.19 -3.69", "C -2.39 -0.90 -3.70", "C 2.53 -0.90 -3.71", "C -1.16 1.24 -3.71", "C 1.30 1.24 -3.71", "C 0.07 -0.90 -3.69"]}}, "lone_adatom": {"binding_against_the_free_atom_eV": {"r²SCAN+rVV10": 0.86, "PBEsol": 0.96, "rev-vdW-DF2": 0.9}, "in_r²SCAN+rVV10": {"each_atom's_nearest_in_the_slab_ang": ["C 2.78, C 2.78, C 2.78, C 2.79, C 2.79, C 2.79"], "heights_over_the_clean_slab's_highest_atom_but_H_ang": [2.39], "largest_move_of_a_slab_atom_but_H_ang": 0.01, "bader_charge_e": 0.69, "atoms'_Hirshfeld_moments_muB": [0.0], "moment_of_the_cell_muB": 0.0, "work_function_eV": 2.61}}, "free_atom's_unpaired_electrons": {"r²SCAN+rVV10": 1.0, "PBEsol": 1.0, "rev-vdW-DF2": 1.0}, "clean_slab_in_r²SCAN+rVV10": {"work_function_eV": 4.27}, "other_runs": "Those of the lone adatom, the clean slab and the other references are in this pair's record of two atoms, and each smaller cluster's in its own.", "run_times": ["relaxations with a learned potential, and not DFT, 4 runs (53 atoms): 1 to 9 s each on one shared H100.", "search for a cluster's structures on the learned potential PET-MAD-S v1.6.0 (53 atoms): 235 s on 8 vCPUs (AMD EPYC).", "search for a cluster's structures on the learned potential PET-OMat-S v1.0.0 (53 atoms): 282 s on 8 vCPUs (AMD EPYC).", "r²SCAN+rVV10 points of a first look at a cluster, in the DFT code, 6 runs (53 atoms): 53 to 158 s each on 8 vCPUs (AMD EPYC, AMD EPYC 9755, Intel Xeon).", "r²SCAN+rVV10 points of a first look at a cluster (first steps chosen on PET-MAD-S v1.6.0, corrected to them), in the DFT code, 5 runs (53 atoms): 63 to 139 s each on 8 vCPUs (AMD EPYC, AMD EPYC 9755, Intel Xeon).", "r²SCAN+rVV10 points of a first look at a cluster (first steps chosen on PET-OMat-S v1.0.0, corrected to them), in the DFT code, 4 runs (53 atoms): 71 to 253 s each on 8 vCPUs (AMD EPYC, Intel Xeon).", "r²SCAN+rVV10 points that relax a cluster (first steps chosen on PET-MAD-S v1.6.0, corrected to them), in the DFT code, 5 runs (53 atoms): 108 to 343 s each on 8 vCPUs (AMD EPYC, Intel Xeon).", "r²SCAN+rVV10 points that relax a cluster, in the DFT code, 3 runs (53 atoms): 74 to 171 s each on 8 vCPUs (AMD EPYC 9755, Intel Xeon).", "r²SCAN+rVV10 points that relax a cluster, with the search for lower states, in the DFT code (53 atoms): 1,466 s on 16 vCPUs (Intel Xeon).", "r²SCAN+rVV10 points that relax a cluster, with the search for lower states (first steps chosen on PET-MAD-S v1.6.0, corrected to them), in the DFT code, 3 runs (53 atoms): 442 to 1,401 s each on 16 vCPUs (Intel Xeon).", "PBEsol points that relax a cluster, with the search for lower states, in the DFT code (53 atoms): 167 s on 16 vCPUs (Intel Xeon 6975P-C).", "rev-vdW-DF2 points that relax a cluster, with the search for lower states, in the DFT code (53 atoms): 134 s on 16 vCPUs (AMD EPYC).", "r²SCAN+rVV10 single points of a cluster lifted off its slab, with the search for lower states, in the DFT code, 2 runs (3 atoms): 112 to 170 s each on 8 vCPUs (AMD EPYC 9755).", "PBEsol points that relax a cluster, with the search for lower states (first steps chosen on PET-MAD-S v1.6.0, corrected to them), in the DFT code (53 atoms): 181 s on 16 vCPUs (Intel Xeon).", "rev-vdW-DF2 points that relax a cluster, with the search for lower states (first steps chosen on PET-MAD-S v1.6.0, corrected to them), in the DFT code (53 atoms): 374 s on 16 vCPUs (Intel Xeon 6975P-C)."]}